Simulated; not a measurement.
{"property": "binding of a point defect to a dislocation", "host": "W", "host_structure": "bcc", "dislocation": "1/2⟨111⟩ edge dislocation", "burgers_vector": "1/2⟨111⟩, 2.73 Å long", "line": "⟨112⟩", "glide_plane": "{110}", "defect": "Mn in place of W", "series": ["Substitutes for W, and its vacancy, at the 1/2⟨111⟩ edge dislocation in W, by defect", "Mn in place of W at the dislocations of W, by dislocation", "Substitutional Mn at the 1/2⟨111⟩ edge dislocation in bcc elements, by host"], "definition": "The defect's energy in the perfect crystal less that at its best place found at the core, each over the same cell without it, so that a positive value means attraction. The defect is defined by the atoms added and removed, and may take any shape.", "cell": "A periodic cell of 609 atoms, 7.7 Å long along the line, has two straight dislocations of opposite sign. Each lies 24 Å from the nearest other, and the cell was strained to cancel its mean normal stresses across the line, which leaves shear stresses of up to 0.2 GPa. One dislocation takes the defect.", "method": "Plane-wave PAW DFT in our DFT code, at 0 K, with no vibrations or spin–orbit coupling. Every run has a cutoff of 330 eV (the middle of its fade, and below the program's default for many elements), with our DFT code's larger frozen core for W, and Gaussian smearing of 0.25 eV. PBEsol relaxed the structures, at its own lattice. The values in r²SCAN and RPBE are single points on those, scaled to each one's own volume. Each supercell's energy follows our DFT code's search for lower electronic states, magnetic ones included. The reference is a perfect supercell of 216 atoms with the same length along the line. Forces are under 0.02 eV/Å, with the atoms over 11 Å across the line from the defect held, on a 1×1×2 k-mesh that is shifted by a quarter step. Half-shifted meshes of 2×2×8 and 3×3×8 in the two cells, run from the same moments with no new search, change PBEsol's binding by +0.03 eV, which is added to each method's value. They also decide between places within 0.08 eV.", "search": "At the core the learned potential PET-OMat made 48 relaxations, from unlike sites and from random leaps. DFT relaxed 6 structures: the lowest of those and some sites picked for their strain or bonding. The perfect crystal was searched likewise, with 1 in DFT.", "known_errors": "This kind of calculation narrowly missed its check against measurements. r²SCAN gave 9 of 13 bindings within a factor of 1.5 (median error 18%), while H in Al, N in Fe, O in Ta and Ag in Al were 36 to 70% too weak. Differences between like cases had 13 of 16 signs right, but a median error of 53%, where 50% was allowed. That covers only the hosts Al, Fe, Ni, Cu, Ag, Ta and W. In a test with embedded-atom potentials, this cell bound a vacancy 6% more strongly in W and 2% more strongly in Fe than a cell over twice as wide. In 5 DFT repeats, a line at least half as long again changed the binding by 0.015 eV (3%) on average. In 11 random cases, a search twice as wide and from another seed changed none by over 0.03 eV (3%). On nine bindings in Al, Cu, Mo and W, eight of them in smaller cells, r²SCAN in VASP differed by 0.012 eV (2%) on average, and by at most 0.035 eV (9%). On 27 in Al, Nb and Ta it differed by 0.029 eV (4%) on average, and most for Fe, whose moments differed too: by 0.12 eV (14%) in Ta, and by 0.23 eV in Nb, where our DFT code found no binding. In 58 tests of r²SCAN, PBEsol and RPBE on small cells, these settings gave forces within 0.5% of those at 600 eV with the default cores.", "doubts": ["Some of these results are doubtful; see the notes after them."], "binding_energy_eV": {"PBEsol": 1.37, "r²SCAN": 1.0, "RPBE": 1.12}, "agreement": "All find attraction. They span 0.37 eV, or 32% of their mean size.", "by_place": {"about": "PBEsol's binding at each unlike place that it relaxed, on the relaxations' mesh, plus the finer meshes' change of the best place's binding. So the other rows can be 0.1 eV off.", "columns": ["x from the core's middle (Å)", "y", "the clean site's volume (% over the crystal's)", "nearest atoms", "binding (eV)"], "rows": [[-0.2, -0.8, -2.8, "11 W at 2.39–2.98 Å", 1.37], [0.7, -0.8, -3.0, "10 W at 2.38–2.97 Å", 1.34], [-1.0, -0.8, -2.9, "8 W at 2.37–2.91 Å", 1.31], [-0.2, -2.9, -5.0, "14 W at 2.56–3.14 Å", 0.48], [0.3, 1.8, 16.7, "9 W at 2.63–3.21 Å", 0.17], [-4.7, -14.0, -0.1, "14 W at 2.70–3.14 Å", -0.01, "between the dislocations"]]}, "structures_in_PBEsol": {"about": "Of the main states. Atoms are given in Å from the guest, with z along the line, and at the core y normal to {110}. The crystal's nearest neighbours are 2.73 Å apart. A Löwdin charge depends on its basis, and suits only a comparison of the two places.", "clean_core": {"atoms_unlike_the_crystal's_by_common_neighbour_analysis_in_7.73_ang_of_line": {"other": 12}}, "at_the_core": {"ang_from_the_core's_middle": 0.8, "side": "the extra half-plane's (compressed)", "clean_site's_Voronoi_volume_percent_over_the_crystal's": -2.8, "nearest_atoms": "11 W at 2.39–2.98 Å", "ang_off_its_site": 0.17, "host_atoms_that_moved_over_0.3_bonds": 0, "Lowdin_charge_e": 0.31, "moment_added_to_the_cell_muB": 0.0, "atoms": ["Mn 0.00 0.00 0.00", "W 2.37 0.28 0.08", "W -2.38 0.30 -0.07", "W -0.86 -2.04 1.27", "W 0.85 -2.05 -1.27", "W 0.81 0.15 2.60", "W -0.81 0.16 -2.60", "W 0.58 2.46 1.27", "W -0.67 2.46 -1.27", "W -1.74 -2.03 -1.30", "W 1.73 -2.04 1.30", "W 1.64 0.20 -2.48", "W -1.64 0.22 2.49", "W 2.72 2.58 -1.24", "W -2.76 2.60 1.25"]}, "in_the_perfect_crystal": {"nearest_atoms": "14 W at 2.71–3.13 Å", "ang_off_its_site": 0.0, "host_atoms_that_moved_over_0.3_bonds": 0, "Lowdin_charge_e": 0.44, "moment_added_to_the_cell_muB": 2.0, "guest's_Hirshfeld_moment_muB": 1.92, "atoms": ["Mn 0.00 0.00 0.00", "W 0.90 -2.21 -1.28", "W 2.71 0.00 0.00", "W -0.90 2.21 1.28", "W -2.71 0.00 0.00", "W -0.90 -2.22 1.28", "W 0.90 2.22 -1.28", "W 0.90 0.00 2.56", "W -0.90 0.00 -2.56", "W 1.81 2.21 1.28", "W -1.81 -2.21 -1.28", "W 1.81 -2.21 1.28", "W -1.81 0.00 2.56", "W -1.81 2.21 -1.28", "W 1.81 0.00 -2.56"]}}, "notes_on_the_results": {"doubts": ["The defect's moment at the core is 2.0 μB in r²SCAN, but its structure was relaxed with 0.0."]}, "run_times": ["PBEsol relaxation of the host alone in the dipole's cell, with a search for lower electronic states, in our DFT code (609 atoms): 160 s on one H200.", "a search of a defect's sites and shapes, with the learned potential PET-OMat, 2 runs (216 to 609 atoms): 60 to 164 s each on 16 vCPUs (AMD EPYC).", "PBEsol relaxation of the defect in the dipole's cell, with a search for lower electronic states, in our DFT code, 2 runs (609 atoms): 133 to 157 s each on one H200.", "PBEsol relaxation of the defect in the dipole's cell, with a search for lower electronic states, in our DFT code, 4 runs (609 atoms): 126 to 201 s each on one H100.", "PBEsol single point of the host alone in the dipole's cell, on a finer mesh, in our DFT code (609 atoms): 91 s on one H200.", "PBEsol single point of the defect in the dipole's cell, on a finer mesh, in our DFT code, 3 runs (609 atoms): 88 to 90 s each on one H200.", "r²SCAN single point of the defect in the dipole's cell, with a search for lower electronic states, in our DFT code (609 atoms): 108 s on one H200.", "r²SCAN single point of the host alone in the dipole's cell, with a search for lower electronic states, in our DFT code (609 atoms): 192 s on one H200.", "RPBE single point of the defect in the dipole's cell, with a search for lower electronic states, in our DFT code (609 atoms): 177 s on one H200.", "RPBE single point of the host alone in the dipole's cell, with a search for lower electronic states, in our DFT code (609 atoms): 109 s on one H200.", "PBEsol relaxation of the host alone in the perfect supercell, with a search for lower electronic states, in our DFT code (216 atoms): 879 s on 8 vCPUs (AMD EPYC).", "PBEsol relaxation of the defect in the perfect supercell, with a search for lower electronic states, in our DFT code, which lacked memory, which ended unfinished: 1,244 s on 8 vCPUs (AMD EPYC).", "PBEsol relaxation of the defect in the perfect supercell, with a search for lower electronic states, in our DFT code (216 atoms): 734 s on 16 vCPUs (AMD EPYC).", "PBEsol single point of the host alone in the perfect supercell, on a finer mesh, in our DFT code (216 atoms): 26 s on one H200.", "PBEsol single point of the defect in the perfect supercell, on a finer mesh, in our DFT code (216 atoms): 46 s on one H100.", "r²SCAN single point of the defect in the perfect supercell, with a search for lower electronic states, in our DFT code (216 atoms): 1,308 s on 8 vCPUs (AMD EPYC).", "r²SCAN single point of the host alone in the perfect supercell, with a search for lower electronic states, in our DFT code (216 atoms): 1,447 s on 8 vCPUs (AMD EPYC).", "RPBE single point of the defect in the perfect supercell, with a search for lower electronic states, in our DFT code (216 atoms): 1,115 s on 8 vCPUs (AMD EPYC).", "RPBE single point of the host alone in the perfect supercell, with a search for lower electronic states, in our DFT code (216 atoms): 934 s on 8 vCPUs (AMD EPYC)."]}